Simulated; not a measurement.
{"formula": "BaCa4", "space_group": "R-3m", "property": "orbital make-up of the electronic states", "method": {"name": "r²SCAN, with Löwdin's projections of the states", "program": "our DFT code", "known_error": "In our tests on 61 crystals, our DFT code and VASP agreed within 0.05 eV on a centre and 1 point on a share nine times in ten, but another choice of orbitals often changes a share by 10 to 60% of itself, and typically moves a centre by 0.1 eV, or by 0.3 for an early metal's d and 0.7 for a metal's p."}, "notes": ["Our DFT code projects the states on free atoms' orbitals, made orthogonal by Löwdin's method, and our own script averages over energy, so counts and shares are approximate."], "caution": "Some of these results are doubtful; see the notes after them.", "values": {"filled_shells": null, "shares_at_the_fermi_level_percent": null}, "structure": {"cell": {"a": 4.027, "c": 50.166}, "sites": [["Ba", "3a", 0, 0, 0], ["Ca", "6c", 0, 0, 0.1988], ["Ca", "6c", 0, 0, 0.4039]], "relaxed_in": "r²SCAN", "starting_structure": "a guess, made by putting other elements into another crystal's structure, and relaxing or resizing it with learned potentials"}, "ground_state": {"method": "r²SCAN", "program": "our DFT code", "energy_above_hull_meV_per_atom": 21, "magnetic_order": "antiferromagnetic"}, "notes_on_the_results": {"notes": ["A run for this analysis departs from the ground state's: a moment differs by 0.25 μB. So one of the two isn't converged, or they are in different states. For that reason its figures, which follow, don't count as the crystal's values. Filled states per atom, of the shells that this analysis covers, with their centre, and in brackets their mean energies around the 10% and the 90% mark: Ba 5p, 6.0 electrons at −14.43 eV (−14.86 to −14.20). Energies are from the Fermi level, and states are counted down to −17 eV. A shell may have gaps between its marks, and a little weight in a distant band can pull either one far out.", "A run for this analysis departs from the ground state's: a moment differs by 0.25 μB. So one of the two isn't converged, or they are in different states. For that reason its figures, which follow, don't count as the crystal's values. States at the Fermi level, per eV and per atom of each element: Ba 5d 0.823 and Ca 3d 0.482. So the states there are 22% Ba 5d, 51% Ca 3d and 28% in other orbitals. The d shells of Ba and Ca are wide enough to take in part of their neighbours' states, so their shares can be too high. All the states, of both spins, per eV and atom: 0.763 at the Fermi level. Below it they average 1.196 over 0.3 eV and 0.862 over 1.5 eV, and above it 1.169 and 1.705. Averaged over about 0.1 eV, the curve that gives those means has 1.188 at its own Fermi level, so the figures at the Fermi level depend much on how the states are smeared and sampled. Within 1.5 eV of the Fermi level, and averaged over about 0.1 eV, that density is highest (2.49) at +0.90 eV. It is lowest (0.53) at the lower end of that range.", "The remaining notes are on the crystal's structure and ground state.", "Only some starts reach its moments, and DFT often gives such a metal moments that the real one lacks, so this one's may not be real."]}, "run_times": {"this_property": ["Our DFT code, r²SCAN single point with density of states, 8 runs (10 atoms, 19×19×19 k-mesh for the density of states, spin-polarised): from 4.9 min (10×10×10 k-mesh) to 14 min (15×15×15 k-mesh) on 16 vCPUs (AMD EPYC), summing to 79 min.", "Of these, the runs added for the analysis of the shells (methods run: r²SCAN) used 11 vCPU-hours.", "Of these, the runs added for the analysis of the Fermi level (methods run: r²SCAN) used 10 vCPU-hours.", "A calculation may also rest on runs that weren't added for it."]}}